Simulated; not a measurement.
{"property": "local vibrational modes of a defect", "host": "monoclinic ZrO₂", "formula": "ZrO2", "defect": "Ga on a site of Zr paired with N on a site of O", "symbol": "Ga_Zr–N_O", "charge": "+2", "space_group_of_the_host": "P2_1/c", "series": ["Local modes of N on a site of O paired with another defect, in monoclinic ZrO₂", "Local modes of Ga_Zr–N_O in monoclinic ZrO₂, by charge", "Local modes of Ga_Zr–N_O(+2) across hosts"], "method": "Every value is calculated by DFT, and not measured, in the plane-wave PAW program VASP 6.6.1, and is in the meta-GGA r²SCAN unless it's under another method's name. The cell has 72 sites, on the lattice of r²SCAN in our DFT code, with one mean-value k-point, a cutoff of 500 eV and the PAW files Ga_d_GW, N_GW_new, O_GW_new and Zr_sv_GW. Its charge has a uniform background, and its forces no correction for that. Each run began with a rough one in PBEsol, from neutral atoms, whose mismatch in charge can set off a BRMIX warning there. The form and spin that it starts from were the lowest at this charge in HSE06, in a search of many sites, shapes and spins in our DFT code, on an earlier build, in which this charge is stable for some Fermi levels. That leaves out states whose carrier spreads into the host's bands. Such a search misses a lower form in about 4% of cases. r²SCAN relaxed that start, and moved the light atom (N#1) by ±0.02 Å along three axes. The other force constants began as the perfect supercell's in r²SCAN, with guessed springs for new bonds. Those that a local mode needs were then calculated, by further moves along it, until at least 95% of it lay along calculated moves. That analysis is by our own code. To compare methods, the screened hybrid HSE06 and the GGAs PBEsol and RPBE were each set to relax the defect in that cell, and to move it there along the highest of those modes, up to three (only the highest of a degenerate set), allowing for a small change in their shape. All keep that one lattice. Each method's own would change its values. There is no dispersion term, spin–orbit coupling, temperature or zero-point expansion of the lattice.", "lab_check": "For modes of heavier atoms, r²SCAN passed a check against 45 measured lines in semiconductors, with none in an oxide. It found no mode for one. Its harmonic values of the rest were 2.0% off on average and 9% at worst, and its changes between defects in one host were 8% off, with the right sign in 269 of the 270 that were over 3%. HSE06 was about 2% off, and PBEsol and RPBE 3 to 4% too low. Over both H and heavier atoms, 45 isotope shifts were 4.6% off. Most of the measured lines were read in abstracts, reviews and tables, and no mode in a gap of the host's bands was among them.", "known_error": "In 95 defects in oxides, nitrides and other crystals with wide gaps, a cell of about twice this size changed local modes by 0.5% on average and 2.6% at most, but for one that relaxed otherwise. A 2×2×2 k-mesh changed those of about 120 defects by 0.2% on average and 3% at most. Harder PAW files at 950 eV changed 115 defects' modes by 0.5% on average and 7% at most. Moving every atom changed three defects' by at most 0.2%. A mode near a band's edge can count as local in one cell and not in another, and one can be missed if it's weakly localised, above all in a gap, or if it lies mostly on a displaced neighbour. Under 1,000 cm⁻¹ HSE06's values, which come from its forces, are now and then rough. ", "definitions": "A local mode here lies outside the perfect crystal's phonon bands (over 1% above their top, or in a gap and 2.5% clear of them), and has at least 30% of its kinetic energy on the light atoms and their neighbours. The defect's other atoms may have modes of their own, which are given apart, and only where they were calculated and lie over 2% above the bands. The point group is that of the atoms within about 3 Å of the defect, to 0.05 Å. Modes that it makes degenerate are given as one, at their mean, since the cell's shape and its k-points can split them, and can lower the point group too. Wavenumbers are harmonic unless they're called anharmonic, and are for each element's commonest isotope. Whether a mode shows in infrared absorption or Raman scattering isn't calculated. A light atom's force constants and own wavenumbers are with every other atom held, along its three principal axes, and aren't lines of a spectrum. Its quartiles are those of the wavenumbers among which its kinetic energy along that axis is shared once all atoms move. Inside the host's bands these are rough, since they rest mostly on the perfect crystal's force constants, and are no sharp lines. A small v is a vacancy.", "structure_in_r²SCAN": {"shape": "One Ga lies 0.68 Å from a 7-fold site of Zr, with 4 O at 1.89 to 1.99 Å and 1 N at 1.91 Å. One N lies between the sites, with 2 O at 1.41 to 1.45 Å, 1 Ga at 1.91 Å and 1 Zr at 2.44 Å. A 3-fold site of O is empty, 2.58 Å from the Ga and 1.51 Å from the N. Those two atoms are 1.91 Å apart.", "point_group": "C1", "atoms_Å": {"N#1": "0.000 0.000 0.000", "O#2": "-0.272 -1.028 0.928", "O#3": "0.164 -0.594 -1.315", "Ga#4": "1.792 0.455 0.461", "Zr#5": "-1.410 0.661 -1.881"}, "largest_force_left_eV/Å": 0.007}, "electrons_in_r²SCAN": {"net_spin_μB": 0, "least_gap_within_one_spin_at_the_k_point_eV": 3.64, "energies_of_other_net_spins_above_it_unrelaxed_eV": {"2 μB": 3.85}}, "top_of_the_host's_phonon_bands_in_r²SCAN": "806 cm⁻¹, from the force constants of a perfect cell of 144 sites. Those lack the long-range field of the longest longitudinal optical waves, which may lie higher, or in a gap. Without that field a gap among the optical bands can also close, and a mode in it then isn't listed.", "local_modes": [{"r²SCAN_wavenumber_cm⁻¹": 989, "degeneracy": 1, "lies": "23% above the host's phonon bands", "shares_of_its_kinetic_energy": {"N#1": 0.55, "O#2": 0.31, "O#3": 0.13}, "moves_for_a_longest_of_1": {"N#1": "0.43 0.90 0.06", "O#2": "-0.29 -0.57 0.28", "O#3": "0.06 -0.31 -0.32"}, "changes_of_bonds_with_those_moves": {"N#1–O#2": 1.36, "N#1–O#3": 0.8, "N#1–Ga#4": -0.68}, "isotopes_in_r²SCAN": [{"change": "¹⁵N in place of ¹⁴N at N#1", "wavenumber_cm⁻¹": 971, "shift_cm⁻¹": -18.0}, {"change": "¹⁸O in place of ¹⁶O at O#2", "wavenumber_cm⁻¹": 973, "shift_cm⁻¹": -16.2}], "by_method_cm⁻¹": {"r²SCAN": 989, "HSE06": 1047, "PBEsol": 981, "RPBE": 962, "r²SCAN with harder PAW files at 950 eV": 990}, "methods'_range_as_%_of_their_mean": 8.5}], "light_atoms_in_r²SCAN": [{"atom": "N#1", "neighbours_Å": {"O#2": 1.412, "O#3": 1.452, "Ga#4": 1.905, "Zr#5": 2.442}, "principal_axes": [{"axis": "-0.62 -0.77 -0.17", "force_constant_eV/Å²": 34.4, "own_wavenumber_cm⁻¹": 817, "quartiles_cm⁻¹": [590, 990, 990]}, {"axis": "0.54 -0.57 0.62", "force_constant_eV/Å²": 21.0, "own_wavenumber_cm⁻¹": 638, "quartiles_cm⁻¹": [480, 710, 770]}, {"axis": "-0.57 0.29 0.76", "force_constant_eV/Å²": 15.7, "own_wavenumber_cm⁻¹": 553, "quartiles_cm⁻¹": [320, 560, 660]}]}], "bonds_by_method_Å": {"mean from N#1 to O#2 and O#3": {"r²SCAN": 1.432, "HSE06": 1.411, "PBEsol": 1.423, "RPBE": 1.442, "r²SCAN with harder PAW files at 950 eV": 1.431}}, "host_crystal": {"primitive_cell_Å": ["5.1534 0.0000 -0.0098", "0.0000 5.2249 0.0000", "-0.8617 0.0000 5.2606"], "supercell_matrices": {"72 sites": [[-1, 1, 1], [-1, -1, 1], [1, 0, 2]]}}, "run_times": ["r²SCAN relaxation, force constants and local modes, in VASP, in the small cell (72 atoms): 2,606 s on 16 vCPUs (AMD EPYC).", "HSE06 relaxation and displacements, in VASP, in the small cell (72 atoms): 3,945 s on 32 vCPUs (Intel Xeon).", "PBEsol relaxation and displacements, in VASP, in the small cell (72 atoms): 500 s on 16 vCPUs (Intel Xeon).", "RPBE relaxation and displacements, in VASP, in the small cell (72 atoms): 591 s on 16 vCPUs (AMD EPYC).", "r²SCAN relaxation and displacements, in VASP, in the small cell, with harder PAW files at 950 eV (72 atoms): 1,900 s on 16 vCPUs (AMD EPYC).", "r²SCAN single point at another spin, in VASP, in the small cell (72 atoms): 224 s on 16 vCPUs (Intel Xeon)."]}